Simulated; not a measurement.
{"what": "One Ar atom of 25 eV hits β-Si₃N₄(0001) with 6.0 F and 6.0 NH per nm², along the normal, as an ion from a plasma would", "aimed_at": "a point 0.1 Å from the highest Si atom", "series": "Other records change one of the energy, the projectile, the angle, the aim and the surface.", "method": "Born–Oppenheimer dynamics on r²SCAN forces from plane-wave PAW DFT in VASP, at a cutoff of 400 eV, with the PAW files Si_GW, N_GW_new, H_GW, F_GW_new and Ar_GW, the Γ point, Gaussian smearing of 0.08 eV and no dipole correction. Our script moved the atoms by velocity Verlet, with a varying time step. The slab was relaxed in r²SCAN, to forces of 0.03 eV/Å, and starts at rest, with no thermal or zero-point motion. The Ar arrives as a neutral atom with 25 eV far from the surface, and stands for an ion that has been neutralised on its way in. The atoms at the slab's back are on weak springs, with friction and a mass of at least 16 daltons, so that they take up the shock as a deep solid would. Atoms over 4.9 Å to the side of the first contact have a weaker friction, which takes up what would have spread sideways, unless the projectile has touched them or they're off their sites. Spin-polarised states are tried as atoms come loose. They're also tried every 70 steps while a bond is broken. If a trial's state is lower, and the atom or group that gains the moment is loose, that gets the difference back as motion, having been pulled back by too high a state. Otherwise the difference is lost. Whatever comes clear of the slab is taken out of the cell, and its energy is corrected for the rest of its way by calculating it and the slab apart. The run ends 60 fs after the last atom had 1 eV or was on its way out, or at a limit of time or steps. It goes on for up to 510 fs after the hardest collision while a halogen, or a projectile heavier than He, is driven in and most of the energy is potential, since it may then rebound. If a bond has changed, an atom other than H is over 2 Å from its place, or the slab has gained or lost an atom, it's then relaxed with its back held, which is a sudden quench.", "surface": "The slab was cut from the bulk crystal, with five atomic planes. Its lowest layers are held at the bulk's places, and their cut bonds are capped with H. Its top was annealed with the learned potential PET-MAD-S 1.6, and r²SCAN+rVV10 then chose among several forms. The crystal's own narrow channels run straight through the slab, to its held back. Its lowest empty level lies at its back. The cell is Si₄₅N₆₀F₉H₂₇, over 150 Å², and 8.3 Å thick. Here only 60 atoms count as its back, and the rest are free.", "known_errors": "This is one trajectory, and no yield or mean. The first collision changes smoothly with the aim and the energy, but what leaves and what damage stays can change wholly with a shift of a few tenths of an Å, as a real surface's vibrations would bring. The surface is undamaged, where one under a plasma is soon disordered. The electrons stay in their ground state, so an ion's neutralisation energy and any heating of the electrons are left out. Along the part of its path that lies no more than 1 Å outside the slab, Lindhard and Scharff's formula puts the projectile's loss to them at 0.5 eV (2% of its energy), which is only a rough guide for so slow an atom, and ignores the slab's gap, which should lessen it. The usual cells' sizes and frictions were tested with the learned potential NEP89 and a ZBL repulsion, on 780 impacts of Ar at 25 to 75 eV on 13 surfaces, against cells of about 800 to 1,500 atoms, which for the amorphous ones were wider but no deeper. The projectile's fate was the same in 97%, and the energy that it kept differed by a mean 0.4% of the impact's. Where either cell lost an atom off its top, both lost as many in about 70%. The counts of broken bonds differed by 28% of their mean. This sort of impact hasn't been checked against measurements.", "depths": "Depths count down from the host's top, which is the highest atom of its own elements in the slab at rest, outside any loose molecule, and are negative above that. Bonds are judged by distance.", "first_atoms_near_the_line_of_flight_in_r²SCAN": [{"atom": "F", "depth_Å": -1.15, "off_the_line_by_Å": 0.93, "bonded_to": "1 Si", "its_shortest_bond_Å": 1.6, "Bader_charge_e": -0.85}, {"atom": "Si", "depth_Å": 0.14, "off_the_line_by_Å": 0.1, "bonded_to": "3 N and 1 F", "its_shortest_bond_Å": 1.6, "Bader_charge_e": 3.13}, {"atom": "N", "depth_Å": 0.0, "off_the_line_by_Å": 1.64, "bonded_to": "3 Si", "its_shortest_bond_Å": 1.71, "Bader_charge_e": -2.31}, {"atom": "N", "depth_Å": 0.18, "off_the_line_by_Å": 1.78, "bonded_to": "2 Si and 1 H", "its_shortest_bond_Å": 1.02, "Bader_charge_e": -2.04}], "outcome_in_r²SCAN": "The Ar is reflected, and keeps 2.81 eV (11.2% of its energy). Nothing else leaves within 269 fs. No bond is left broken or new.", "the_trajectory_in_r²SCAN": {"fs": 269, "steps": 183, "the_projectile's_greatest_depth_Å": -1.22, "its_closest_approaches_Å": {"F": 1.68, "H": 2.07, "N": 2.08, "Si": 1.8}, "what_came_clear": [{"what": "Ar", "through": "the top", "clear_after_fs": 134, "kinetic_energy_far_away_eV": 2.81, "degrees_from_the_normal": 12, "turned_by_degrees": 168, "cost_of_the_rest_of_its_way_when_taken_out_eV": 0.02}], "greatest_kinetic_energy_of_one_of_the_slab's_atoms_eV": {"Si": {"in_the_trajectory": 1.92, "from_a_head-on_collision_of_two_free_atoms": 24.24}, "N": {"in_the_trajectory": 1.18, "from_a_head-on_collision_of_two_free_atoms": 19.22}, "H": {"in_the_trajectory": 0.33, "from_a_head-on_collision_of_two_free_atoms": 2.4}, "F": {"in_the_trajectory": 9.37, "from_a_head-on_collision_of_two_free_atoms": 21.84}}, "where_the_energy_is_at_the_end_eV": {"the_motion_of_all_that_left": 2.81, "the_motion_of_all_that_stayed": 4.94, "potential_energy": 5.86, "taken_up_by_friction": 11.74, "lost_by_the_total's_error": -0.34}, "some_steps": {"columns": ["fs", "the projectile's depth, Å", "its kinetic energy, eV", "its nearest atom, Å", "the slab's kinetic energy, eV", "the potential energy, eV"], "rows": [[1.2, -4.24, 25.01, "F 3.22", 0.0, -0.01], [7.1, -3.59, 24.87, "F 2.61", 0.0, 0.12], [13.1, -2.95, 23.32, "F 2.04", 0.06, 1.59], [19.5, -2.31, 16.12, "F 1.68", 2.41, 6.47], [21.0, -2.18, 14.24, "F 1.68", 3.99, 6.78], [28.2, -1.69, 8.95, "Si 1.94", 9.83, 6.18], [42.8, -1.23, 1.52, "Si 1.98", 8.08, 15.46], [66.8, -1.62, 1.94, "F 2.28", 7.07, 15.59], [84.8, -2.2, 2.62, "F 2.81", 7.1, 13.77], [101.3, -2.79, 2.83, "H 2.83", 7.67, 12.01], [117.8, -3.39, 2.85, "H 3.28", 8.48, 10.26], [134.3, -3.99, 2.83, "H 3.62", 9.58, 8.25], [174.8, null, null, null, 6.99, 8.49], [255.8, null, null, null, 6.77, 4.7]]}}, "the_hardest_collision": {"about": "The step with the greatest force on the projectile, before anything had left. Its potential energy counts from the slab at rest and the projectile far away, and is a single point in each method on r²SCAN's structures.", "fs": 21.0, "depth_Å": -2.18, "nearest_atom": "F", "distance_Å": 1.68, "r²SCAN_force_eV_per_Å": 21.7, "the_projectile's_kinetic_energy_eV": 14.24, "potential_energy_eV": {"r²SCAN": 6.78, "r²SCAN+rVV10": 6.65, "PBEsol": 6.4, "RPBE": 7.22}, "the_methods'_spread": "0.82 eV, which is 3% of the impact's energy"}, "starting_structure": {"about": "36 atoms at and beneath the first contact, relaxed in r²SCAN. All places are in Cartesian Å, with x and y from the aim, and z from the host's top. The line of flight crosses x = y = 0 at z = -0.14.", "cell": [[-6.579, 11.395, 0.0], [-13.158, 0.0, 0.0], [0.0, 0.0, 22.3]], "r²SCAN_gap_on_these_k-points_eV": 4.78, "atoms": ["F -1.40 2.86 1.17", "F 0.40 -0.84 1.15", "F 2.69 2.61 1.15", "F -3.89 -1.19 1.15", "H -2.25 0.34 0.69", "H 3.01 -0.28 0.70", "H 0.91 -3.01 0.69", "H 0.91 4.58 0.69", "N 0.56 1.54 0.00", "Si -0.48 2.90 -0.14", "Si -0.48 -4.70 -0.14", "Si -0.09 -0.03 -0.14", "Si 2.25 1.77 -0.14", "Si -4.33 -2.03 -0.14", "N -1.78 0.09 -0.18", "N 2.99 0.25 -0.17", "N 0.47 -3.30 -0.18", "N 0.46 4.30 -0.18", "N 2.75 -2.25 -1.45", "N -3.83 1.55 -1.45", "Si 1.03 -2.45 -1.55", "Si -2.80 0.15 -1.55", "Si 3.44 -0.66 -1.55", "Si -3.14 3.14 -1.55", "N 0.36 -0.85 -1.58", "N -1.42 2.91 -1.58", "N 2.73 2.57 -1.58", "N -3.85 -1.22 -1.58", "N -1.86 0.13 -3.02", "N 2.99 0.16 -3.02", "N 0.54 -3.25 -3.02", "N 0.56 1.55 -3.02", "Si -0.13 -0.04 -3.03", "Si 2.27 1.75 -3.03", "Si -0.48 2.93 -3.03", "N 0.33 -0.88 -4.48"]}, "run_times": ["r²SCAN relaxation in VASP (141 atoms): 1,040 s on 32 vCPUs (AMD EPYC).", "single points of a free atom or molecule in VASP, in several spin states (r²SCAN) (1 atoms): 32 s on 16 vCPUs (AMD EPYC).", "a leg of a r²SCAN trajectory in VASP, 2 runs (142 atoms): 719 to 7,271 s each on 32 vCPUs (Intel Xeon).", "single points in VASP (r²SCAN, r²SCAN+rVV10, PBEsol, RPBE), 2 runs (141 to 142 atoms): 211 to 286 s each on 32 vCPUs (AMD EPYC).", "single points of a free atom or molecule in VASP, in several spin states (r²SCAN, r²SCAN+rVV10, PBEsol, RPBE) (1 atoms): 54 s on 16 vCPUs (AMD EPYC).", "r²SCAN single point in VASP, with Bader's charges by critic2 (141 atoms): 174 s on 32 vCPUs (AMD EPYC)."]}